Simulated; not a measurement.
{"series": "added X (9.7 per nm², or 3/4 for each (1×1) cell of the unreconstructed face), on TiN(111), with a full layer of O in the places of the next N", "what_changes": "the halogen X", "about": "These values are gathered from the members' own records, and the series may have further members that aren't given here. A pair of members is compared in the methods that have both. The methods disagree on it if two put it in opposite orders, each by more than any stated margin, and it's otherwise too close to tell if one is within that margin. Signs are counted likewise. A percentage is null where the mean size is within the margin. Agreement between methods doesn't show that they're right.", "quantities": [{"quantity": "the mean energy of 1/2 X₂(g) → X(surface), in eV", "methods_and_checks": ["r²SCAN+rVV10, on the lowest structures that a search on learned potentials and DFT's relaxations found. A mean or a change counts from the starting surface. RPBE and rev-vdW-DF2 are single points on the r²SCAN+rVV10 structures and lattice, and of those only rev-vdW-DF2 has dispersion. The cell keeps the untreated lattice, so a modified layer can be strained. Energies have no zero-point, thermal or spin–orbit terms, and none is a barrier. These values haven't been checked against measurements."], "members": [{"member": "F", "note": "Back bonds broken in the cell: 15. Added atoms that lie beneath a neighbour: 0. Atoms other than H, N, O, S and halogens that lie over 1.2 Å from the starting places that they best match: 5 Ti (up to 2.1 Å; 5 lifted by over 1.5 Å, and at most 2.1).", "r²SCAN+rVV10": -3.77, "RPBE": -3.37, "rev-vdW-DF2": -3.47}, {"member": "Cl", "note": "Back bonds broken in the cell: 24. Added atoms that lie beneath a neighbour: 6. Atoms other than H, N, O, S and halogens that lie over 1.2 Å from the starting places that they best match: 6 Ti (up to 3.8 Å; 6 lifted by over 1.5 Å, and at most 2.8).", "r²SCAN+rVV10": -1.57, "RPBE": -1.13, "rev-vdW-DF2": -1.32}], "agreement": {"margin": 0.03, "all methods": {"on_each_member's_sign": {"agree": 2, "disagree": 0}, "on_each_pair's_order": {"agree": 1, "disagree": 0}}, "RPBE against r²SCAN+rVV10": {"on_each_member's_sign": {"agree": 2, "disagree": 0}, "on_each_pair's_order": {"agree": 1, "disagree": 0}, "mean_difference": 0.42, "mean_absolute_difference_as_percent_of_the_mean_size": 15.7, "mean_absolute_difference_in_changes_between_members_as_percent_of_their_mean_size": 1.8}, "rev-vdW-DF2 against r²SCAN+rVV10": {"on_each_member's_sign": {"agree": 2, "disagree": 0}, "on_each_pair's_order": {"agree": 1, "disagree": 0}, "mean_difference": 0.275, "mean_absolute_difference_as_percent_of_the_mean_size": 10.3, "mean_absolute_difference_in_changes_between_members_as_percent_of_their_mean_size": 2.3}}}, {"quantity": "the change of the work function, in eV", "methods_and_checks": ["r²SCAN+rVV10, on the lowest structures that a search on learned potentials and DFT's relaxations found. A mean or a change counts from the starting surface. RPBE and rev-vdW-DF2 are single points on the r²SCAN+rVV10 structures and lattice, and of those only rev-vdW-DF2 has dispersion. The cell keeps the untreated lattice, so a modified layer can be strained. Energies have no zero-point, thermal or spin–orbit terms, and none is a barrier. These values haven't been checked against measurements. A rebuilt layer's shift of levels depends on the structure that its search ended in, which all the methods share. In 76 such layers a second search moved it by a mean 22% (0.24 eV) in r²SCAN+rVV10, and by up to 2 eV, with a change of sign. It moved 78 plain overlayers' shifts by a mean 4%, and seven of those by 0.05 to 0.5 eV."], "members": [{"member": "F", "r²SCAN+rVV10": 0.86, "RPBE": 0.88, "rev-vdW-DF2": 0.83}, {"member": "Cl", "r²SCAN+rVV10": 0.26, "RPBE": 0.34, "rev-vdW-DF2": 0.24}], "agreement": {"margin": 0.03, "all methods": {"on_each_member's_sign": {"agree": 2, "disagree": 0}, "on_each_pair's_order": {"agree": 1, "disagree": 0}}, "RPBE against r²SCAN+rVV10": {"on_each_member's_sign": {"agree": 2, "disagree": 0}, "on_each_pair's_order": {"agree": 1, "disagree": 0}, "mean_difference": 0.05, "mean_absolute_difference_as_percent_of_the_mean_size": 8.9, "mean_absolute_difference_in_changes_between_members_as_percent_of_their_mean_size": 10.0}, "rev-vdW-DF2 against r²SCAN+rVV10": {"on_each_member's_sign": {"agree": 2, "disagree": 0}, "on_each_pair's_order": {"agree": 1, "disagree": 0}, "mean_difference": -0.025, "mean_absolute_difference_as_percent_of_the_mean_size": 4.5, "mean_absolute_difference_in_changes_between_members_as_percent_of_their_mean_size": 1.7}}}, {"quantity": "the energy to take off TiX₄(g), in eV", "methods_and_checks": ["r²SCAN+rVV10. Each value is one local removal from the lowest structure that a search found, with ligands from within 5 Å. What stays behind was only relaxed, so a value is an upper bound, and can jump by several eV between members with the atom that was within reach and how well its hole heals. All the methods share those structures, so their agreement doesn't make such a jump a trend in etching. None has been checked against a measurement. RPBE and rev-vdW-DF2 are single points on the r²SCAN+rVV10 structures and lattice, and of those only rev-vdW-DF2 has dispersion. The cell keeps the untreated lattice, so a modified layer can be strained. Energies have no zero-point, thermal or spin–orbit terms, and none is a barrier."], "members": [{"member": "F", "note": "Bonds cut: 3 Ti–O and 5 Ti–F. It had 3 of its 4 ligands, but by the net change it left 1 of those behind, and took 2 from other atoms.", "r²SCAN+rVV10": 2.52, "RPBE": -0.12, "rev-vdW-DF2": 1.73}, {"member": "Cl", "note": "Bonds cut: 3 Ti–O and 8 Ti–Cl. It had 3 of its 4 ligands, and took 1 from other atoms.", "r²SCAN+rVV10": 6.51, "RPBE": 1.82, "rev-vdW-DF2": 5.6}], "agreement": {"margin": 0.03, "all methods": {"on_each_member's_sign": {"agree": 1, "disagree": 1}, "on_each_pair's_order": {"agree": 1, "disagree": 0}}, "RPBE against r²SCAN+rVV10": {"on_each_member's_sign": {"agree": 1, "disagree": 1}, "on_each_pair's_order": {"agree": 1, "disagree": 0}, "mean_difference": -3.67, "mean_absolute_difference_as_percent_of_the_mean_size": 81.2, "mean_absolute_difference_in_changes_between_members_as_percent_of_their_mean_size": 51.4}, "rev-vdW-DF2 against r²SCAN+rVV10": {"on_each_member's_sign": {"agree": 2, "disagree": 0}, "on_each_pair's_order": {"agree": 1, "disagree": 0}, "mean_difference": -0.85, "mean_absolute_difference_as_percent_of_the_mean_size": 18.8, "mean_absolute_difference_in_changes_between_members_as_percent_of_their_mean_size": 3.0}}}]}